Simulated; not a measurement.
{"material": "Fm-3m TaC(100) on Pbcm TlF(001)", "family": "metals on semiconductors and insulators", "design": {"substrate": "TlF", "film": "TaC", "fit": 1}, "method": "One abrupt interface between two stoichiometric slabs in vacuum, at 0 K, with the film strained to the substrate. Indices are on the axes of each space group's standard setting. Each crystal was relaxed beforehand in r²SCAN+rVV10 in VASP. The learned potential PET-MAD ranked its faces and endings, and with D3 chose the arrangement, and but for magnetic metals and some other magnets set the film's thinning and inner displacements and each slab's far face, which DFT holds as they are. r²SCAN+rVV10 in our DFT code (PAW, 480 eV, dipole correction) relaxed up to 6 Å on each side of the interface, and the same atoms of each slab alone, for up to three pairs of endings. The values are those of the pair with the highest work of separation less the cost of its two cuts, which is the potential's less what the bare slabs gain in DFT. Band edges are those of the unstrained bulk crystals in HSE06, plus any spin–orbit shift from r²SCAN in VASP, lined up by the atoms' potentials in each slab's middle, and followed to the interface along any field there.", "check_against_measurements": {"summary": "The barriers were compared with published measurements on 249 pairs, whatever face was measured and with a pair's two barriers related by its measured gap, and were 0.45 eV off for electrons and 0.53 for holes (root mean square), with the largest misses on wide gaps. Their differences between two substrates under one metal beat predicting none, though for electrons only narrowly without the gaps of over 5 eV, but those between two metals on one substrate didn't: they were 0.44 eV off against 0.38, though 70% of those measured at 0.2 eV or more had the right sign. The works were compared with those of 62 pairs, mostly from liquid drops on ceramics or glass and then raised by 28% (the median by which the solid metals' calculated surface energies exceed their liquids' measured surface tensions), and were 0.76 J/m² too high on average, most of all on nitrides, SiC and diamond, and their differences were worse than predicting none (1.04 against 0.54 J/m²). The dipole is unchecked. Where two metals' barriers were calculated to differ by 0.65 eV or more, the measured difference was typically a third of that, so a ranking of metals is the calculation's, and may not hold in real contacts. The 25 electron barriers that were calculated at 0.6 eV or less, with 1.5 eV or more for holes, were 0.5 eV too low on average. About a fifth of the library was added after this comparison: most of its magnets, ordered alloys and semimetals, every crystal of over 24 atoms, and those with Pr, Nd or a noble gas. Eleven electron barriers with those metals, seven of them Cr's, were then 0.77 eV off, or 0.43 without Cr on BN, which was 2.2 eV too low. Three more were stopped unfinished.", "properties": {"electron barrier": {"bar": "missed, with an error in a change of substrate of 0.63 eV, against a bar of 0.40 and 1.31 for predicting no change", "least_change_taken_as_resolved": "0.65 eV"}, "hole barrier": {"bar": "missed, with an error in a change of substrate of 0.80 eV, against a bar of 0.40 and 1.71 for predicting no change", "least_change_taken_as_resolved": "0.8 eV"}}, "failed": {"a barrier's change between two metals on one substrate": "an error of 0.44 eV, against a bar of 0.40 and 0.38 for predicting no change", "work of separation": "an error in a change of 1.04 J/m², against a bar of 0.45 and 0.54 for predicting no change"}}, "warnings": ["Nothing tests how far the two crystals would react in time, or whether this interface could be grown. Other faces, endings or oxygen contents can give very different values."], "caution": "Some of these results are doubtful; see the notes after them.", "substrate": {"formula": "TlF", "space_group": "Pbcm", "lattice_lengths_A": [6.046, 5.356, 5.044], "face": "(001)", "cells_in_the_ending": 1, "outer_planes_before_relaxing": "Tl₂F₂, Tl₂F₂ at 2.5 Å", "on_the_relaxed_bare_face": "each element's outermost atom lies at a depth of 0.0 Å for Tl and 0.1 Å for F", "hse06_gap_eV": 3.49, "r2scan_rvv10_gap_without_spin_orbit_coupling_eV": 3.12, "spin_orbit_coupling_included": true, "bare_ionisation_energy_eV": 6.34, "bare_electron_affinity_eV": 2.85}, "film": {"formula": "TaC", "space_group": "Fm-3m", "lattice_lengths_A": [4.455, 4.455, 4.455], "face": "(100)", "cells_in_the_ending": 1, "outer_planes_before_relaxing": "TaC, TaC at 2.2 Å", "on_the_relaxed_bare_face": "each element's outermost atom lies at a depth of 0.0 Å for C and 0.2 Å for Ta", "note": "The lattice lengths are the unstrained crystal's, and the bare levels the strained film's.", "bare_work_function_eV": 3.69}, "fit": "10 cells of TaC(100) on 3 of TlF(001), with [011] along [100], in 97.1 Å² and 216 atoms; the film is strained by +2.0% and −4.0% in the plane and +0.4% along its normal", "values": {"electron_barrier_eV": 0.3, "hole_barrier_eV": 3.19, "work_of_separation_J_per_m2": 0.88, "shortest_distance_across_A": 2.09, "interface_dipole_eV": 0.54}, "standard_errors": {}, "definitions": {"electron_barrier_eV": "The substrate's conduction edge less the Fermi level.", "hole_barrier_eV": "The Fermi level less the substrate's valence edge.", "work_of_separation_J_per_m2": "The energy to part the interface into two relaxed slabs, with the film still strained.", "shortest_distance_across_A": "The shortest distance between an atom of the substrate and one of the film.", "interface_dipole_eV": "How far joining raises the film's levels against the substrate's, from where a common vacuum level puts them."}, "search": ["the learned potential PET-MAD, with D3's dispersion, relaxed 32 placings, and has a work of separation of 0.81 J/m² for this one", "TlF ends, before relaxing and in one cell of its face, in Tl₂F₂, Tl₂F₂ at 2.5 Å", "TaC ends, before relaxing and in one cell of its face, in TaC, TaC at 2.2 Å"], "other_endings": [], "bonding": "shortest distance across 2.09 Å (Ta–F, the film's atom first); contacts within 1.17 times their covalent radii and 0.7 Å of both atoms' shortest: Ta–F 4.1 per nm² at 2.09–2.11 Å, Ta–Tl 6.2 per nm² at 3.08–3.49 Å", "structure": {"cell_A": [[0.0, 6.046, 0.0], [-16.067, 0.0, 0.0], [0.0, 0.0, 46.08]], "symbols": "Tl Tl F F Tl Tl F F Tl Tl F F Tl Tl F F Tl Tl F F Tl Tl F F Tl Tl F F Tl Tl F F Tl Tl F F Tl Tl F F Tl Tl F F Tl Tl F F Tl Tl F F Tl Tl F F Tl Tl F F Tl Tl F F Tl Tl F F Tl Tl F F Tl Tl F F Tl Tl F F Tl Tl F F Tl Tl F F Tl Tl F F Tl Tl F F Ta C Ta C Ta C Ta C Ta C Ta C Ta C Ta C Ta C Ta C Ta C Ta C Ta C Ta C Ta C Ta C Ta C Ta C Ta C Ta C Ta C Ta C Ta C Ta C Ta C Ta C Ta C Ta C Ta C Ta C Ta C Ta C Ta C Ta C Ta C Ta C Ta C Ta C Ta C Ta C Ta C Ta C Ta C Ta C Ta C Ta C Ta C Ta C Ta C Ta C Ta C Ta C Ta C Ta C Ta C Ta C Ta C Ta C Ta C Ta C", "substrate_atoms": 96, "positions_from_the_learned_potential_A": [[-8.04, 4.52, 7.04], [-10.72, 1.53, 7.03], [-10.47, 3.91, 7.16], [-7.79, 2.14, 7.15], [-8.11, 1.45, 9.6], [-5.44, 4.59, 9.61], [-5.64, 2.13, 9.54], [-8.32, 3.91, 9.55], [-7.96, 4.61, 12.16], [-10.64, 1.44, 12.16], [-10.37, 3.86, 12.16], [-7.7, 2.19, 12.16], [-8.1, 1.44, 14.68], [-5.43, 4.61, 14.68], [-5.69, 2.19, 14.68], [-8.37, 3.86, 14.68], [-7.96, 4.61, 17.2], [-10.64, 1.44, 17.2], [-10.37, 3.86, 17.2], [-7.7, 2.19, 17.2], [-8.1, 1.44, 19.73], [-5.43, 4.61, 19.73], [-5.69, 2.19, 19.73], [-8.37, 3.86, 19.73], [-7.96, 4.6, 22.17], [-10.63, 1.46, 22.21], [-10.39, 3.85, 22.29], [-7.8, 2.21, 22.36], [-7.9, 1.5, 24.87], [-5.32, 4.75, 24.67], [-5.67, 2.32, 24.51], [-7.71, 4.19, 25.72], [-2.69, 4.52, 7.04], [-5.36, 1.53, 7.03], [-5.11, 3.91, 7.16], [-2.43, 2.14, 7.15], [-2.76, 1.45, 9.6], [-0.09, 4.59, 9.61], [-0.28, 2.13, 9.54], [-2.97, 3.91, 9.55], [-2.61, 4.61, 12.16], [-5.29, 1.44, 12.16], [-5.02, 3.86, 12.16], [-2.34, 2.19, 12.16], [-2.75, 1.44, 14.68], [-0.07, 4.61, 14.68], [-0.34, 2.19, 14.68], [-3.01, 3.86, 14.68], [-2.61, 4.61, 17.2], [-5.29, 1.44, 17.2], [-5.02, 3.86, 17.2], [-2.34, 2.19, 17.2], [-2.75, 1.44, 19.73], [-0.07, 4.61, 19.73], [-0.34, 2.19, 19.73], [-3.01, 3.86, 19.73], [-2.62, 4.65, 22.19], [-5.31, 1.43, 22.14], [-5.01, 3.87, 22.16], [-2.31, 2.21, 22.27], [-3.17, 1.52, 24.77], [-0.36, 4.72, 24.91], [-0.84, 1.27, 25.74], [-2.91, 3.93, 24.64], [-13.4, 4.52, 7.04], [-0.01, 1.53, 7.03], [-15.82, 3.91, 7.16], [-13.14, 2.14, 7.15], [-13.47, 1.45, 9.6], [-10.8, 4.59, 9.61], [-11.0, 2.13, 9.54], [-13.68, 3.91, 9.55], [-13.32, 4.61, 12.16], [-16.0, 1.44, 12.16], [-15.73, 3.86, 12.16], [-13.05, 2.19, 12.16], [-13.46, 1.44, 14.68], [-10.78, 4.61, 14.68], [-11.05, 2.19, 14.68], [-13.73, 3.86, 14.68], [-13.32, 4.61, 17.2], [-16.0, 1.44, 17.2], [-15.73, 3.86, 17.2], [-13.05, 2.19, 17.2], [-13.46, 1.44, 19.73], [-10.78, 4.61, 19.73], [-11.05, 2.19, 19.73], [-13.73, 3.86, 19.73], [-13.34, 4.62, 22.27], [-16.07, 1.45, 22.22], [-15.68, 3.83, 22.41], [-13.02, 2.25, 22.52], [-13.41, 1.61, 24.98], [-10.23, 4.81, 25.0], [-10.82, 1.28, 25.71], [-13.89, 4.19, 25.71], [-5.9, 5.77, 38.82], [-4.3, 4.26, 39.05], [-7.51, 4.25, 36.68], [-5.91, 5.76, 36.76], [-5.91, 5.76, 34.5], [-7.51, 1.23, 34.5], [-7.52, 4.25, 32.24], [-5.91, 5.76, 32.29], [-5.93, 5.74, 30.07], [-7.53, 4.25, 29.99], [-7.52, 4.25, 27.8], [-5.9, 5.77, 27.7], [-2.69, 5.77, 38.82], [-1.08, 4.26, 39.05], [-4.3, 4.25, 36.68], [-2.69, 5.76, 36.76], [-2.69, 5.76, 34.5], [-4.3, 1.23, 34.5], [-4.3, 4.25, 32.25], [-2.7, 5.77, 32.29], [-2.67, 5.79, 30.08], [-4.29, 4.25, 30.02], [-4.28, 4.26, 27.96], [-2.7, 5.76, 27.72], [-15.54, 5.77, 38.82], [-13.94, 4.26, 39.05], [-1.09, 4.25, 36.68], [-15.55, 5.76, 36.76], [-15.55, 5.76, 34.5], [-1.09, 1.23, 34.5], [-1.09, 4.25, 32.26], [-15.55, 5.76, 32.3], [-15.55, 5.76, 30.08], [-1.1, 4.25, 30.04], [-1.11, 4.25, 27.99], [-15.54, 5.76, 27.74], [-12.33, 5.77, 38.82], [-10.72, 4.26, 39.05], [-13.94, 4.25, 36.68], [-12.33, 5.76, 36.76], [-12.33, 5.76, 34.5], [-13.94, 1.23, 34.5], [-13.94, 4.25, 32.24], [-12.34, 5.76, 32.3], [-12.34, 5.76, 30.08], [-13.94, 4.25, 30.0], [-13.93, 4.25, 27.8], [-12.34, 5.76, 27.74], [-9.12, 5.77, 38.82], [-7.51, 4.26, 39.05], [-10.73, 4.25, 36.68], [-9.12, 5.76, 36.76], [-9.12, 5.76, 34.5], [-10.73, 1.23, 34.5], [-10.73, 4.25, 32.26], [-9.12, 5.76, 32.29], [-9.13, 5.76, 30.07], [-10.73, 4.25, 30.05], [-10.75, 4.25, 28.0], [-9.13, 5.77, 27.73], [-5.9, 2.74, 38.82], [-4.3, 1.23, 39.05], [-7.51, 1.23, 36.68], [-5.91, 2.74, 36.76], [-5.91, 2.74, 34.5], [-7.51, 4.25, 34.5], [-7.51, 1.23, 32.26], [-5.91, 2.74, 32.29], [-5.93, 2.77, 30.08], [-7.51, 1.23, 30.04], [-7.5, 1.23, 27.98], [-5.9, 2.74, 27.73], [-2.69, 2.74, 38.82], [-1.08, 1.23, 39.05], [-4.3, 1.23, 36.68], [-2.69, 2.74, 36.76], [-2.69, 2.74, 34.5], [-4.3, 4.25, 34.5], [-4.3, 1.23, 32.25], [-2.7, 2.74, 32.29], [-2.68, 2.71, 30.09], [-4.32, 1.23, 30.02], [-4.32, 1.23, 27.96], [-2.7, 2.74, 27.72], [-15.54, 2.74, 38.82], [-13.94, 1.23, 39.05], [-1.09, 1.23, 36.68], [-15.55, 2.74, 36.76], [-15.55, 2.74, 34.5], [-1.09, 4.25, 34.5], [-1.09, 1.23, 32.24], [-15.55, 2.74, 32.3], [-15.55, 2.74, 30.08], [-1.07, 1.23, 30.0], [-1.07, 1.23, 27.8], [-15.54, 2.75, 27.76], [-12.33, 2.74, 38.82], [-10.72, 1.23, 39.05], [-13.94, 1.23, 36.68], [-12.33, 2.74, 36.76], [-12.33, 2.74, 34.5], [-13.94, 4.25, 34.5], [-13.94, 1.23, 32.26], [-12.34, 2.74, 32.3], [-12.34, 2.74, 30.08], [-13.94, 1.23, 30.06], [-13.95, 1.22, 28.01], [-12.34, 2.74, 27.75], [-9.12, 2.74, 38.82], [-7.51, 1.23, 39.05], [-10.73, 1.23, 36.68], [-9.12, 2.74, 36.76], [-9.12, 2.74, 34.5], [-10.73, 4.25, 34.5], [-10.73, 1.23, 32.23], [-9.12, 2.74, 32.3], [-9.12, 2.74, 30.08], [-10.73, 1.23, 30.0], [-10.73, 1.23, 27.82], [-9.13, 2.74, 27.75]], "relaxed_positions_A": [[-8.04, 4.52, 7.04], [-10.72, 1.53, 7.03], [-10.47, 3.91, 7.16], [-7.79, 2.14, 7.15], [-8.11, 1.45, 9.6], [-5.44, 4.59, 9.61], [-5.64, 2.13, 9.54], [-8.32, 3.91, 9.55], [-7.96, 4.61, 12.16], [-10.64, 1.44, 12.16], [-10.37, 3.86, 12.16], [-7.7, 2.19, 12.16], [-8.1, 1.44, 14.68], [-5.43, 4.61, 14.68], [-5.69, 2.19, 14.68], [-8.37, 3.86, 14.68], [-7.96, 4.61, 17.2], [-10.64, 1.44, 17.2], [-10.37, 3.86, 17.2], [-7.7, 2.19, 17.2], [-8.1, 1.44, 19.73], [-5.43, 4.61, 19.73], [-5.69, 2.19, 19.73], [-8.37, 3.86, 19.73], [-8.0, 4.62, 22.2], [-10.65, 1.45, 22.24], [-10.42, 3.83, 22.16], [-7.8, 2.19, 22.29], [-7.95, 1.66, 24.88], [-5.34, 4.87, 24.67], [-5.72, 2.48, 24.43], [-7.64, 4.17, 25.72], [-2.69, 4.52, 7.04], [-5.36, 1.53, 7.03], [-5.11, 3.91, 7.16], [-2.43, 2.14, 7.15], [-2.76, 1.45, 9.6], [-0.09, 4.59, 9.61], [-0.28, 2.13, 9.54], [-2.97, 3.91, 9.55], [-2.61, 4.61, 12.16], [-5.29, 1.44, 12.16], [-5.02, 3.86, 12.16], [-2.34, 2.19, 12.16], [-2.75, 1.44, 14.68], [-0.07, 4.61, 14.68], [-0.34, 2.19, 14.68], [-3.01, 3.86, 14.68], [-2.61, 4.61, 17.2], [-5.29, 1.44, 17.2], [-5.02, 3.86, 17.2], [-2.34, 2.19, 17.2], [-2.75, 1.44, 19.73], [-0.07, 4.61, 19.73], [-0.34, 2.19, 19.73], [-3.01, 3.86, 19.73], [-2.59, 4.67, 22.21], [-5.31, 1.47, 22.16], [-4.98, 3.89, 22.11], [-2.32, 2.23, 22.25], [-3.23, 1.62, 24.81], [-0.33, 4.8, 24.95], [-0.9, 1.23, 25.71], [-2.94, 3.99, 24.65], [-13.4, 4.52, 7.04], [-0.01, 1.53, 7.03], [-15.82, 3.91, 7.16], [-13.14, 2.14, 7.15], [-13.47, 1.45, 9.6], [-10.8, 4.59, 9.61], [-11.0, 2.13, 9.54], [-13.68, 3.91, 9.55], [-13.32, 4.61, 12.16], [-16.0, 1.44, 12.16], [-15.73, 3.86, 12.16], [-13.05, 2.19, 12.16], [-13.46, 1.44, 14.68], [-10.78, 4.61, 14.68], [-11.05, 2.19, 14.68], [-13.73, 3.86, 14.68], [-13.32, 4.61, 17.2], [-16.0, 1.44, 17.2], [-15.73, 3.86, 17.2], [-13.05, 2.19, 17.2], [-13.46, 1.44, 19.73], [-10.78, 4.61, 19.73], [-11.05, 2.19, 19.73], [-13.73, 3.86, 19.73], [-13.31, 4.59, 22.3], [-16.04, 1.48, 22.27], [-15.68, 3.86, 22.27], [-13.08, 2.19, 22.18], [-13.17, 1.81, 25.01], [-10.08, 4.8, 24.97], [-10.75, 1.2, 25.71], [-13.9, 4.21, 25.7], [-5.9, 5.73, 38.81], [-4.29, 4.21, 39.04], [-7.51, 4.21, 36.66], [-5.9, 5.72, 36.74], [-5.9, 5.72, 34.49], [-7.51, 1.19, 34.49], [-7.51, 4.21, 32.21], [-5.9, 5.72, 32.28], [-5.92, 5.7, 30.06], [-7.51, 4.2, 30.0], [-7.49, 4.19, 27.82], [-5.89, 5.72, 27.72], [-2.68, 5.73, 38.81], [-1.08, 4.21, 39.04], [-4.29, 4.21, 36.66], [-2.69, 5.72, 36.74], [-2.69, 5.72, 34.49], [-4.29, 1.19, 34.49], [-4.29, 4.21, 32.21], [-2.69, 5.72, 32.28], [-2.66, 5.73, 30.06], [-4.29, 4.21, 30.0], [-4.29, 4.2, 27.93], [-2.69, 5.71, 27.74], [-15.54, 5.73, 38.81], [-13.93, 4.21, 39.04], [-1.08, 4.21, 36.66], [-15.54, 5.72, 36.74], [-15.54, 5.72, 34.49], [-1.08, 1.19, 34.49], [-1.08, 4.21, 32.22], [-15.54, 5.72, 32.28], [-15.54, 5.71, 30.05], [-1.07, 4.21, 30.01], [-1.09, 4.2, 27.94], [-15.53, 5.72, 27.76], [-12.32, 5.73, 38.81], [-10.72, 4.21, 39.04], [-13.93, 4.21, 36.66], [-12.33, 5.72, 36.74], [-12.33, 5.72, 34.49], [-13.93, 1.19, 34.49], [-13.92, 4.21, 32.22], [-12.33, 5.72, 32.28], [-12.32, 5.71, 30.05], [-13.94, 4.21, 30.0], [-13.93, 4.21, 27.79], [-12.33, 5.72, 27.77], [-9.11, 5.73, 38.81], [-7.5, 4.21, 39.04], [-10.72, 4.21, 36.66], [-9.11, 5.72, 36.74], [-9.11, 5.72, 34.49], [-10.72, 1.19, 34.49], [-10.72, 4.21, 32.22], [-9.11, 5.72, 32.28], [-9.12, 5.71, 30.04], [-10.72, 4.2, 30.0], [-10.73, 4.2, 27.92], [-9.11, 5.72, 27.75], [-5.9, 2.7, 38.81], [-4.29, 1.19, 39.04], [-7.51, 1.19, 36.66], [-5.9, 2.7, 36.74], [-5.9, 2.7, 34.49], [-7.51, 4.21, 34.49], [-7.51, 1.18, 32.22], [-5.9, 2.69, 32.28], [-5.92, 2.7, 30.06], [-7.51, 1.18, 30.01], [-7.5, 1.17, 27.93], [-5.89, 2.69, 27.74], [-2.68, 2.7, 38.81], [-1.08, 1.19, 39.04], [-4.29, 1.19, 36.66], [-2.69, 2.7, 36.74], [-2.69, 2.7, 34.49], [-4.29, 4.21, 34.49], [-4.29, 1.19, 32.22], [-2.69, 2.7, 32.28], [-2.67, 2.68, 30.06], [-4.3, 1.18, 30.0], [-4.28, 1.18, 27.93], [-2.69, 2.7, 27.73], [-15.54, 2.7, 38.81], [-13.93, 1.19, 39.04], [-1.08, 1.19, 36.66], [-15.54, 2.7, 36.74], [-15.54, 2.7, 34.49], [-1.08, 4.21, 34.49], [-1.08, 1.18, 32.22], [-15.54, 2.7, 32.28], [-15.54, 2.7, 30.05], [-1.07, 1.18, 30.0], [-1.07, 1.19, 27.8], [-15.53, 2.7, 27.77], [-12.32, 2.7, 38.81], [-10.72, 1.19, 39.04], [-13.93, 1.19, 36.66], [-12.33, 2.7, 36.74], [-12.33, 2.7, 34.49], [-13.93, 4.21, 34.49], [-13.93, 1.18, 32.22], [-12.32, 2.7, 32.28], [-12.33, 2.7, 30.05], [-13.93, 1.18, 30.02], [-13.94, 1.18, 27.95], [-12.33, 2.69, 27.76], [-9.11, 2.7, 38.81], [-7.5, 1.19, 39.04], [-10.72, 1.19, 36.66], [-9.11, 2.7, 36.74], [-9.11, 2.7, 34.49], [-10.72, 4.21, 34.49], [-10.73, 1.18, 32.22], [-9.11, 2.69, 32.28], [-9.11, 2.7, 30.04], [-10.72, 1.18, 30.0], [-10.72, 1.18, 27.81], [-9.12, 2.69, 27.76]], "largest_force_eV_per_A": 0.062}, "notes_on_the_results": {"known_limit": "Against measurements of liquid metals on crystals with a gap, this method's works of separation did worse than predicting no change. They are those of ideal, clean faces, and can be many times the measured ones, above all on diamond, SiC and nitrides. ", "warnings": ["The joined cell has rearranged, moving an atom of F in TlF by 1.5 Å, and another search could end elsewhere."]}, "run_times": ["structure search with the learned potential PET-MAD and D3 (216 atoms): 237 s on 16 vCPUs (Intel Xeon).", "r²SCAN+rVV10 potentials and edges of a bulk crystal in our DFT code (8 atoms): 4 s on 16 vCPUs (AMD EPYC).", "HSE06 band edges of a bulk crystal in our DFT code (8 atoms): 8 s on 16 vCPUs (AMD EPYC).", "r²SCAN+rVV10 relaxation of a slab in our DFT code, 3 runs (96 to 216 atoms): 85 to 1,965 s each on 16 vCPUs (Intel Xeon).", "r²SCAN+rVV10 single point of a slab in our DFT code (216 atoms): 263 s on 60 vCPUs (Intel Xeon).", "r²SCAN+rVV10 single point of a slab in our DFT code, 2 runs (96 to 120 atoms): 97 to 175 s each on 16 vCPUs (Intel Xeon)."]}